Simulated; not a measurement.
{"series": "Diffusion of Ar along the Σ5 (210)[001] symmetric tilt boundary of metals", "what_changes": "the host", "about": "These values are gathered from the members' own records, and the series may have further members that aren't given here. A pair of members is compared in the methods that have both. The methods disagree on it if two put it in opposite orders, each by more than any stated margin, and it's otherwise too close to tell if one is within that margin. Signs are counted likewise. A percentage is null where the mean size is within the margin. Agreement between methods doesn't show that they're right.", "quantities": [{"quantity": "activation energy in the easiest direction, in eV", "methods_and_checks": ["r²SCAN forms and saddles in the DFT code, from a learned potential's search, with the other methods as single points on those structures, scaled to their own lattices. They're at 0 K, with one defect in a small periodic cell. Each activation energy counts from the lowest state in its own cell, so a boundary that binds the mover can have a higher one than the crystal and still carry more. H, B, C, N and O were made to travel only as interstitials. This sort missed its lab check, of activation energies in metals. Differences between guests in one metal were off by 0.41 eV, or 148% of their measured size. Differences between metals' self-diffusion were off by 0.50 eV, or 54% of their measured size. Most guests' measurements are of the triple product, which includes segregation, and were compared with the route's top over the guest in the perfect crystal. The median of three of our higher-energy boundaries stood for a polycrystal. Each was taken in its easiest direction, though a real polycrystal needs the harder ones too."], "members": [{"member": "Cu (fcc)", "note": "For Ar in place of Cu, with one Cu vacancy, at the boundary: its highest hop along [001] moves 6 atoms at once, by 9.2 Å in all, in a cell only 8.8 Å wide, so its barrier may depend on that width.", "r²SCAN": 1.71, "PBEsol": 1.67, "RPBE": 1.53}, {"member": "Mo (bcc)", "note": "For Ar in place of Mo, with one Mo vacancy, at the boundary: in this narrow cell it can travel through its periodic image, by a closed row of displaced atoms or by leaving a part of itself behind, which is no lone defect's route. Such forms, and the hops whose proposed paths do so, were set aside. For Ar as an interstitial, or on a site beside an interstitial Mo atom, at the boundary: in this narrow cell it can travel through its periodic image, by a closed row of displaced atoms or by leaving a part of itself behind, which is no lone defect's route. Such forms, and the hops whose proposed paths do so, were set aside. ", "r²SCAN": 2.09, "PBEsol": 1.87, "RPBE": 2.16}, {"member": "Rh (fcc)", "r²SCAN": 2.15, "PBEsol": 2.32, "RPBE": 2.03}, {"member": "Ir (fcc)", "r²SCAN": 2.88, "PBEsol": 3.09, "RPBE": 2.77}], "agreement": {"margin": 0.05, "all methods": {"on_each_member's_sign": {"agree": 4, "disagree": 0}, "on_each_pair's_order": {"agree": 5, "disagree": 1}}, "PBEsol against r²SCAN": {"on_each_member's_sign": {"agree": 4, "disagree": 0}, "on_each_pair's_order": {"agree": 6, "disagree": 0}, "mean_difference": 0.03, "mean_absolute_difference_as_percent_of_the_mean_size": 7.2, "mean_absolute_difference_in_changes_between_members_as_percent_of_their_mean_size": 42.0}, "RPBE against r²SCAN": {"on_each_member's_sign": {"agree": 4, "disagree": 0}, "on_each_pair's_order": {"agree": 5, "disagree": 1}, "mean_difference": -0.085, "mean_absolute_difference_as_percent_of_the_mean_size": 5.4, "mean_absolute_difference_in_changes_between_members_as_percent_of_their_mean_size": 21.3}}}, {"quantity": "segregation energy of the lowest state, in eV (negative where it's bound)", "methods_and_checks": ["r²SCAN forms and saddles in the DFT code, from a learned potential's search, with the other methods as single points on those structures, scaled to their own lattices. They're at 0 K, with one defect in a small periodic cell. Each activation energy counts from the lowest state in its own cell, so a boundary that binds the mover can have a higher one than the crystal and still carry more. H, B, C, N and O were made to travel only as interstitials. This sort missed its lab check, of activation energies in metals. Differences between guests in one metal were off by 0.41 eV, or 148% of their measured size. Differences between metals' self-diffusion were off by 0.50 eV, or 54% of their measured size. Most guests' measurements are of the triple product, which includes segregation, and were compared with the route's top over the guest in the perfect crystal. The median of three of our higher-energy boundaries stood for a polycrystal. Each was taken in its easiest direction, though a real polycrystal needs the harder ones too."], "members": [{"member": "Cu (fcc)", "note": "For Ar in place of Cu, with one Cu vacancy, at the boundary: its highest hop along [001] moves 6 atoms at once, by 9.2 Å in all, in a cell only 8.8 Å wide, so its barrier may depend on that width.", "r²SCAN": -2.55, "PBEsol": -2.33, "RPBE": -2.35}, {"member": "Mo (bcc)", "note": "For Ar in place of Mo, with one Mo vacancy, at the boundary: in this narrow cell it can travel through its periodic image, by a closed row of displaced atoms or by leaving a part of itself behind, which is no lone defect's route. Such forms, and the hops whose proposed paths do so, were set aside. For Ar as an interstitial, or on a site beside an interstitial Mo atom, at the boundary: in this narrow cell it can travel through its periodic image, by a closed row of displaced atoms or by leaving a part of itself behind, which is no lone defect's route. Such forms, and the hops whose proposed paths do so, were set aside. ", "r²SCAN": -2.46, "PBEsol": -1.91, "RPBE": -2.23}, {"member": "Rh (fcc)", "r²SCAN": -2.33, "PBEsol": -2.09, "RPBE": -2.32}, {"member": "Ir (fcc)", "r²SCAN": -2.98, "PBEsol": -2.73, "RPBE": -2.99}], "agreement": {"margin": 0.05, "all methods": {"on_each_member's_sign": {"agree": 4, "disagree": 0}, "on_each_pair's_order": {"agree": 4, "disagree": 1, "too_close_to_tell": 1}}, "PBEsol against r²SCAN": {"on_each_member's_sign": {"agree": 4, "disagree": 0}, "on_each_pair's_order": {"agree": 5, "disagree": 1}, "mean_difference": 0.315, "mean_absolute_difference_as_percent_of_the_mean_size": 12.2, "mean_absolute_difference_in_changes_between_members_as_percent_of_their_mean_size": 49.0}, "RPBE against r²SCAN": {"on_each_member's_sign": {"agree": 4, "disagree": 0}, "on_each_pair's_order": {"agree": 4, "disagree": 1, "too_close_to_tell": 1}, "mean_difference": 0.107, "mean_absolute_difference_as_percent_of_the_mean_size": 4.4, "mean_absolute_difference_in_changes_between_members_as_percent_of_their_mean_size": 44.6}}}, {"quantity": "activation energy in the easiest direction less the perfect crystal's, in eV", "methods_and_checks": ["r²SCAN forms and saddles in the DFT code, from a learned potential's search, with the other methods as single points on those structures, scaled to their own lattices. They're at 0 K, with one defect in a small periodic cell. Each activation energy counts from the lowest state in its own cell, so a boundary that binds the mover can have a higher one than the crystal and still carry more. H, B, C, N and O were made to travel only as interstitials. This sort missed its lab check, of activation energies in metals. Differences between guests in one metal were off by 0.41 eV, or 148% of their measured size. Differences between metals' self-diffusion were off by 0.50 eV, or 54% of their measured size. Most guests' measurements are of the triple product, which includes segregation, and were compared with the route's top over the guest in the perfect crystal. The median of three of our higher-energy boundaries stood for a polycrystal. Each was taken in its easiest direction, though a real polycrystal needs the harder ones too."], "members": [{"member": "Cu (fcc)", "note": "For Ar in place of Cu, with one Cu vacancy, at the boundary: its highest hop along [001] moves 6 atoms at once, by 9.2 Å in all, in a cell only 8.8 Å wide, so its barrier may depend on that width.", "r²SCAN": 0.4, "PBEsol": 0.23, "RPBE": 0.38}, {"member": "Mo (bcc)", "note": "For Ar in place of Mo, with one Mo vacancy, at the boundary: in this narrow cell it can travel through its periodic image, by a closed row of displaced atoms or by leaving a part of itself behind, which is no lone defect's route. Such forms, and the hops whose proposed paths do so, were set aside. For Ar as an interstitial, or on a site beside an interstitial Mo atom, at the boundary: in this narrow cell it can travel through its periodic image, by a closed row of displaced atoms or by leaving a part of itself behind, which is no lone defect's route. Such forms, and the hops whose proposed paths do so, were set aside. ", "r²SCAN": -1.66, "PBEsol": -1.92, "RPBE": -1.29}, {"member": "Rh (fcc)", "r²SCAN": -0.57, "PBEsol": -0.78, "RPBE": -0.51}, {"member": "Ir (fcc)", "r²SCAN": -0.29, "PBEsol": -0.37, "RPBE": -0.18}], "agreement": {"margin": 0.05, "all methods": {"on_each_member's_sign": {"agree": 4, "disagree": 0}, "on_each_pair's_order": {"agree": 6, "disagree": 0}}, "PBEsol against r²SCAN": {"on_each_member's_sign": {"agree": 4, "disagree": 0}, "on_each_pair's_order": {"agree": 6, "disagree": 0}, "mean_difference": -0.18, "mean_absolute_difference_as_percent_of_the_mean_size": 24.7, "mean_absolute_difference_in_changes_between_members_as_percent_of_their_mean_size": 9.0}, "RPBE against r²SCAN": {"on_each_member's_sign": {"agree": 4, "disagree": 0}, "on_each_pair's_order": {"agree": 6, "disagree": 0}, "mean_difference": 0.13, "mean_absolute_difference_as_percent_of_the_mean_size": 19.2, "mean_absolute_difference_in_changes_between_members_as_percent_of_their_mean_size": 18.9}}}, {"quantity": "activation energy of that mover's dilute flux in the easiest direction less the perfect crystal's, in eV (with the segregation energy counted)", "methods_and_checks": ["r²SCAN forms and saddles in the DFT code, from a learned potential's search, with the other methods as single points on those structures, scaled to their own lattices. They're at 0 K, with one defect in a small periodic cell. Each activation energy counts from the lowest state in its own cell, so a boundary that binds the mover can have a higher one than the crystal and still carry more. H, B, C, N and O were made to travel only as interstitials. This sort missed its lab check, of activation energies in metals. Differences between guests in one metal were off by 0.41 eV, or 148% of their measured size. Differences between metals' self-diffusion were off by 0.50 eV, or 54% of their measured size. Most guests' measurements are of the triple product, which includes segregation, and were compared with the route's top over the guest in the perfect crystal. The median of three of our higher-energy boundaries stood for a polycrystal. Each was taken in its easiest direction, though a real polycrystal needs the harder ones too."], "members": [{"member": "Cu (fcc)", "note": "For Ar in place of Cu, with one Cu vacancy, at the boundary: its highest hop along [001] moves 6 atoms at once, by 9.2 Å in all, in a cell only 8.8 Å wide, so its barrier may depend on that width.", "r²SCAN": -2.15, "PBEsol": -2.1, "RPBE": -1.96}, {"member": "Mo (bcc)", "note": "For Ar in place of Mo, with one Mo vacancy, at the boundary: in this narrow cell it can travel through its periodic image, by a closed row of displaced atoms or by leaving a part of itself behind, which is no lone defect's route. Such forms, and the hops whose proposed paths do so, were set aside. For Ar as an interstitial, or on a site beside an interstitial Mo atom, at the boundary: in this narrow cell it can travel through its periodic image, by a closed row of displaced atoms or by leaving a part of itself behind, which is no lone defect's route. Such forms, and the hops whose proposed paths do so, were set aside. ", "r²SCAN": -4.12, "PBEsol": -3.83, "RPBE": -3.52}, {"member": "Rh (fcc)", "r²SCAN": -2.9, "PBEsol": -2.87, "RPBE": -2.83}, {"member": "Ir (fcc)", "r²SCAN": -3.28, "PBEsol": -3.1, "RPBE": -3.17}], "agreement": {"margin": 0.05, "all methods": {"on_each_member's_sign": {"agree": 4, "disagree": 0}, "on_each_pair's_order": {"agree": 6, "disagree": 0}}, "PBEsol against r²SCAN": {"on_each_member's_sign": {"agree": 4, "disagree": 0}, "on_each_pair's_order": {"agree": 6, "disagree": 0}, "mean_difference": 0.137, "mean_absolute_difference_as_percent_of_the_mean_size": 4.4, "mean_absolute_difference_in_changes_between_members_as_percent_of_their_mean_size": 14.5}, "RPBE against r²SCAN": {"on_each_member's_sign": {"agree": 4, "disagree": 0}, "on_each_pair's_order": {"agree": 6, "disagree": 0}, "mean_difference": 0.242, "mean_absolute_difference_as_percent_of_the_mean_size": 7.8, "mean_absolute_difference_in_changes_between_members_as_percent_of_their_mean_size": 26.6}}}]}